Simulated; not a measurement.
{"material": "R-3m PtTe(0001) on P-4m2 Si₃Ge(210) [diamond structure (310)]", "family": "metals on semiconductors and insulators", "design": {"substrate": "Si3Ge", "film": "PtTe", "fit": 1}, "method": "One abrupt interface between two stoichiometric slabs in vacuum, at 0 K, with the film strained to the substrate. Indices are on the axes of each space group's standard setting. Each crystal was relaxed beforehand in r²SCAN+rVV10 in VASP. The learned potential PET-MAD ranked its faces and endings, and with D3 chose the arrangement, and but for magnetic metals and some other magnets set the film's thinning and inner displacements and each slab's far face, which DFT holds as they are. r²SCAN+rVV10 in our DFT code (PAW, 480 eV, dipole correction) relaxed up to 6 Å on each side of the interface, and the same atoms of each slab alone, for up to three pairs of endings. The values are those of the pair with the highest work of separation less the cost of its two cuts, which is the potential's less what the bare slabs gain in DFT. Band edges are those of the unstrained bulk crystals in HSE06, plus any spin–orbit shift from r²SCAN in VASP, lined up by the atoms' potentials in each slab's middle, and followed to the interface along any field there.", "check_against_measurements": {"summary": "The barriers were compared with published measurements on 249 pairs, whatever face was measured and with a pair's two barriers related by its measured gap, and were 0.45 eV off for electrons and 0.53 for holes (root mean square), with the largest misses on wide gaps. Their differences between two substrates under one metal beat predicting none, though for electrons only narrowly without the gaps of over 5 eV, but those between two metals on one substrate didn't: they were 0.44 eV off against 0.38, though 70% of those measured at 0.2 eV or more had the right sign. The works were compared with those of 62 pairs, mostly from liquid drops on ceramics or glass and then raised by 28% (the median by which the solid metals' calculated surface energies exceed their liquids' measured surface tensions), and were 0.76 J/m² too high on average, most of all on nitrides, SiC and diamond, and their differences were worse than predicting none (1.04 against 0.54 J/m²). The dipole is unchecked. Where two metals' barriers were calculated to differ by 0.65 eV or more, the measured difference was typically a third of that, so a ranking of metals is the calculation's, and may not hold in real contacts. The 25 electron barriers that were calculated at 0.6 eV or less, with 1.5 eV or more for holes, were 0.5 eV too low on average. About a fifth of the library was added after this comparison: most of its magnets, ordered alloys and semimetals, every crystal of over 24 atoms, and those with Pr, Nd or a noble gas. Eleven electron barriers with those metals, seven of them Cr's, were then 0.77 eV off, or 0.43 without Cr on BN, which was 2.2 eV too low. Three more were stopped unfinished.", "properties": {"electron barrier": {"bar": "missed, with an error in a change of substrate of 0.63 eV, against a bar of 0.40 and 1.31 for predicting no change", "least_change_taken_as_resolved": "0.65 eV"}, "hole barrier": {"bar": "missed, with an error in a change of substrate of 0.80 eV, against a bar of 0.40 and 1.71 for predicting no change", "least_change_taken_as_resolved": "0.8 eV"}}, "failed": {"a barrier's change between two metals on one substrate": "an error of 0.44 eV, against a bar of 0.40 and 0.38 for predicting no change", "work of separation": "an error in a change of 1.04 J/m², against a bar of 0.45 and 0.54 for predicting no change"}}, "known_limit": "Against measurements of liquid metals on crystals with a gap, this method's works of separation did worse than predicting no change. They are those of ideal, clean faces, and can be many times the measured ones, above all on diamond, SiC and nitrides.", "warnings": ["Under this face, Si₃Ge's ordered cell has planes with unlike shares of Si and Ge, where a random alloy's are alike. So its bare levels and the values belong to this ordering and ending, and needn't be the alloy's.", "Si₃Ge is a small ordered cell, which stands for a crystal whose mixed atoms are usually disordered. Its gap and band edges may differ from a random one's by a few tenths of an eV.", "Nothing tests how far the two crystals would react in time, or whether this interface could be grown. Other faces, endings or oxygen contents can give very different values."], "caution": "Some of these results are doubtful; see the notes after them.", "substrate": {"formula": "Si3Ge", "space_group": "P-4m2", "lattice_lengths_A": [3.868, 3.868, 5.496], "face": "(210)", "cells_in_the_ending": 1, "outer_planes_before_relaxing": "Si, SiGe at 0.9 Å, Si₂ at 1.7 Å, SiGe at 2.6 Å (the cut goes through a plane of Si₂, and leaves it partly filled, with Si)", "on_the_relaxed_bare_face": "each element's outermost atom lies at a depth of 0.0 Å for Si and 1.1 Å for Ge", "hse06_gap_eV": 0.82, "r2scan_rvv10_gap_without_spin_orbit_coupling_eV": 0.47, "spin_orbit_coupling_included": true, "bare_ionisation_energy_eV": 5.1, "bare_electron_affinity_eV": 4.27}, "film": {"formula": "PtTe", "space_group": "R-3m", "lattice_lengths_A": [3.96, 3.96, 20.328], "face": "(0001)", "cells_in_the_ending": 1, "outer_planes_before_relaxing": "Te, Pt at 1.2 Å, Pt at 2.7 Å", "on_the_relaxed_bare_face": "each element's outermost atom lies at a depth of 0.0 Å for Te and 1.2 Å for Pt", "note": "The lattice lengths are the unstrained crystal's, and the bare levels the strained film's.", "bare_work_function_eV": 4.74}, "fit": "7 cells of PtTe(0001) on 2 of Si₃Ge(210), with [41-50] along [1-21], in 95.1 Å² and 172 atoms; the film is strained by +4.9% and −4.7% in the plane and +0.5% along its normal", "values": {"electron_barrier_eV": 0.32, "hole_barrier_eV": 0.51, "work_of_separation_J_per_m2": 0.94, "shortest_distance_across_A": 2.54, "interface_dipole_eV": 0.15}, "standard_errors": {}, "definitions": {"electron_barrier_eV": "The substrate's conduction edge less the Fermi level.", "hole_barrier_eV": "The Fermi level less the substrate's valence edge.", "work_of_separation_J_per_m2": "The energy to part the interface into two relaxed slabs, with the film still strained.", "shortest_distance_across_A": "The shortest distance between an atom of the substrate and one of the film.", "interface_dipole_eV": "How far joining raises the film's levels against the substrate's, from where a common vacuum level puts them."}, "search": ["the learned potential PET-MAD, with D3's dispersion, relaxed 32 placings, and has a work of separation of 0.94 J/m² for this one", "Si₃Ge ends, before relaxing and in one cell of its face, in Si, SiGe at 0.9 Å, Si₂ at 1.7 Å, SiGe at 2.6 Å (the cut goes through a plane of Si₂, and leaves it partly filled, with Si)", "PtTe ends, before relaxing and in one cell of its face, in Te, Pt at 1.2 Å, Pt at 2.7 Å", "Si₃Ge's indices are on its ordered cell's axes, and its (210) is the (310) face of its parent diamond structure", "the far face of Si₃Ge, away from the interface, is capped with hydrogen, which the count of atoms includes"], "other_endings": [], "bonding": "shortest distance across 2.54 Å (Pt–Si, the film's atom first); contacts within 1.17 times their covalent radii and 0.7 Å of both atoms' shortest: Pt–Si 1.1 per nm² at 2.54 Å, Te–Si 5.3 per nm² at 2.56–2.69 Å, Te–Ge 2.1 per nm² at 2.71–2.82 Å", "structure": {"cell_A": [[5.496, 8.649, 0.0], [-5.496, 8.649, 0.0], [0.0, 0.0, 50.4]], "symbols": "Si Ge Si Si Si Ge Si Si Si Ge Si Si Si Ge Si Si Si Ge Si Si Si Ge Si Si Si Ge Si Si Si Ge Si Si Si Ge Si Si Si Ge Si Si Si Ge Si Si Si Ge Si Si Si Ge Si Si H H H H H H Si Ge Si Si Si Ge Si Si Si Ge Si Si Si Ge Si Si Si Ge Si Si Si Ge Si Si Si Ge Si Si Si Ge Si Si Si Ge Si Si Si Ge Si Si Si Ge Si Si Si Ge Si Si Si Ge Si Si H H H H H H Te Pt Pt Te Te Pt Pt Te Te Pt Pt Te Te Pt Pt Te Te Pt Pt Te Te Pt Pt Te Te Pt Pt Te Te Pt Pt Te Te Pt Pt Te Te Pt Pt Te Te Pt Pt Te Te Pt Pt Te Te Pt Pt Te Te Pt Pt Te", "substrate_atoms": 116, "positions_from_the_learned_potential_A": [[-2.5, 13.25, 8.38], [0.11, 1.83, 9.23], [1.39, 6.06, 9.28], [2.69, 7.75, 10.2], [-1.4, 12.1, 10.11], [-0.0, 5.16, 10.99], [-4.1, 9.53, 11.0], [-2.75, 11.25, 11.85], [4.1, 6.9, 11.87], [5.49, 8.65, 12.72], [1.41, 4.33, 12.72], [2.75, 6.05, 13.6], [-1.41, 10.38, 13.58], [-0.0, 3.46, 14.45], [1.4, 7.78, 14.45], [-2.75, 9.51, 15.31], [-1.4, 13.84, 15.31], [-0.0, 6.92, 16.18], [1.4, 2.59, 16.18], [2.75, 4.32, 17.04], [-1.4, 8.65, 17.04], [0.0, 1.73, 17.91], [1.4, 6.05, 17.91], [2.75, 7.78, 18.77], [-1.4, 12.11, 18.77], [0.0, 5.19, 19.64], [-4.09, 9.51, 19.64], [-2.75, 11.24, 20.5], [4.09, 6.92, 20.5], [0.0, 0.0, 21.37], [1.4, 4.32, 21.37], [2.75, 6.05, 22.23], [-1.4, 10.38, 22.23], [-0.0, 3.46, 23.1], [1.4, 7.78, 23.1], [-2.75, 9.51, 23.96], [-1.4, 13.84, 23.96], [0.0, 6.92, 24.83], [1.4, 2.59, 24.83], [2.71, 4.34, 25.63], [-1.45, 8.61, 25.71], [-0.01, 1.76, 26.62], [1.35, 6.03, 26.54], [2.76, 7.72, 27.29], [-1.43, 12.07, 27.27], [0.04, 5.34, 28.46], [-4.18, 9.5, 28.41], [-2.83, 11.43, 29.04], [3.79, 6.58, 29.04], [5.17, 8.4, 29.95], [2.06, 4.96, 29.82], [-0.98, 10.8, 30.22], [-1.47, 14.11, 7.74], [-3.02, 12.36, 7.31], [4.93, 9.41, 8.39], [1.05, 2.55, 8.28], [0.54, 6.64, 8.2], [3.54, 8.23, 9.08], [-2.5, 4.6, 8.38], [0.11, 10.48, 9.23], [1.39, 14.71, 9.28], [-2.81, 7.75, 10.2], [-1.4, 3.45, 10.11], [-0.0, 13.81, 10.99], [1.4, 9.53, 11.0], [2.75, 11.25, 11.85], [-1.4, 6.9, 11.87], [-0.01, 8.65, 12.72], [1.41, 12.98, 12.72], [-2.74, 6.05, 13.6], [4.08, 10.38, 13.58], [0.0, 12.11, 14.45], [-4.09, 7.78, 14.45], [2.75, 9.51, 15.31], [-1.4, 5.19, 15.31], [0.0, 15.57, 16.18], [1.4, 11.24, 16.18], [2.75, 12.97, 17.04], [4.09, 8.65, 17.04], [0.0, 10.38, 17.91], [1.4, 14.7, 17.91], [-2.75, 7.78, 18.77], [-1.4, 3.46, 18.77], [0.0, 13.84, 19.64], [1.4, 9.51, 19.64], [2.75, 11.24, 20.5], [-1.4, 6.92, 20.5], [0.0, 8.65, 21.37], [1.4, 12.97, 21.37], [-2.75, 6.05, 22.23], [4.09, 10.38, 22.23], [0.0, 12.11, 23.1], [-4.09, 7.78, 23.1], [2.75, 9.51, 23.96], [-1.4, 5.19, 23.96], [-0.0, 15.57, 24.83], [1.4, 11.24, 24.83], [-2.71, 4.33, 25.76], [4.12, 8.68, 25.67], [-0.01, 10.32, 26.49], [1.44, 14.73, 26.61], [-2.74, 7.8, 27.56], [-1.36, 3.53, 27.58], [-0.04, 13.76, 28.23], [1.5, 9.47, 28.15], [2.7, 11.18, 29.2], [-1.5, 6.92, 29.42], [0.04, 8.7, 29.85], [0.82, 12.35, 29.98], [3.8, 10.05, 31.01], [-1.47, 5.46, 7.74], [2.48, 12.36, 7.31], [-0.57, 9.41, 8.39], [1.05, 11.2, 8.28], [0.54, 15.29, 8.2], [-1.96, 8.23, 9.08], [3.89, 9.18, 43.09], [0.05, 16.24, 41.86], [3.26, 7.23, 40.38], [-0.58, 14.29, 39.13], [0.22, 16.35, 36.35], [3.46, 7.43, 35.04], [4.28, 9.59, 33.5], [0.45, 16.53, 32.47], [1.54, 3.0, 43.09], [-2.3, 10.06, 41.86], [-4.59, 9.7, 40.38], [-2.93, 8.11, 39.13], [-2.15, 10.18, 36.39], [-4.39, 9.82, 35.11], [1.95, 3.29, 33.71], [-1.86, 10.37, 32.59], [-2.39, 4.24, 43.09], [-0.73, 2.65, 41.86], [2.48, 10.93, 40.38], [4.13, 9.34, 39.13], [-0.53, 2.78, 36.37], [2.7, 11.06, 35.12], [-1.93, 4.49, 33.65], [-0.21, 3.15, 32.2], [0.75, 6.71, 43.09], [2.41, 5.12, 41.86], [0.12, 4.76, 40.38], [1.78, 3.17, 39.13], [2.62, 5.31, 36.33], [0.31, 4.9, 35.14], [1.12, 6.96, 33.66], [2.74, 5.36, 32.4], [-3.17, 7.94, 43.09], [-1.52, 6.35, 41.86], [-3.8, 5.99, 40.38], [-2.15, 4.4, 39.13], [-1.36, 6.46, 36.4], [-3.6, 6.09, 35.13], [-2.74, 8.17, 33.66], [-1.16, 6.59, 32.39], [-0.03, 10.41, 43.09], [1.63, 8.82, 41.86], [-0.66, 8.46, 40.38], [0.99, 6.87, 39.13], [1.79, 8.96, 36.34], [-0.49, 8.56, 35.15], [0.41, 10.69, 33.73], [1.7, 9.0, 32.15], [-0.82, 14.12, 43.09], [0.84, 12.53, 41.86], [-1.45, 12.17, 40.38], [0.21, 10.58, 39.13], [1.03, 12.64, 36.39], [-1.23, 12.31, 35.16], [-0.44, 14.41, 33.64], [1.25, 12.84, 32.5]], "relaxed_positions_A": [[-2.5, 13.25, 8.38], [0.11, 1.83, 9.23], [1.39, 6.06, 9.28], [2.69, 7.75, 10.2], [-1.4, 12.1, 10.11], [-0.0, 5.16, 10.99], [-4.1, 9.53, 11.0], [-2.75, 11.25, 11.85], [4.1, 6.9, 11.87], [5.49, 8.65, 12.72], [1.41, 4.33, 12.72], [2.75, 6.05, 13.6], [-1.41, 10.38, 13.58], [0.0, 3.46, 14.45], [1.4, 7.78, 14.45], [-2.75, 9.51, 15.31], [-1.4, 13.84, 15.31], [0.0, 6.92, 16.18], [1.4, 2.59, 16.18], [2.75, 4.32, 17.04], [-1.4, 8.65, 17.04], [0.0, 1.73, 17.91], [1.4, 6.05, 17.91], [2.75, 7.78, 18.77], [-1.4, 12.11, 18.77], [0.0, 5.19, 19.64], [-4.09, 9.51, 19.64], [-2.75, 11.24, 20.5], [4.09, 6.92, 20.5], [0.0, 0.0, 21.37], [1.4, 4.32, 21.37], [2.75, 6.05, 22.23], [-1.4, 10.38, 22.23], [0.0, 3.46, 23.1], [1.4, 7.78, 23.1], [-2.75, 9.51, 23.96], [-1.4, 13.84, 23.96], [0.0, 6.92, 24.83], [1.4, 2.59, 24.83], [2.71, 4.34, 25.64], [-1.43, 8.62, 25.71], [-0.01, 1.76, 26.62], [1.35, 6.04, 26.55], [2.77, 7.73, 27.29], [-1.42, 12.07, 27.28], [0.03, 5.35, 28.45], [-4.16, 9.51, 28.39], [-2.84, 11.45, 29.05], [3.81, 6.58, 29.04], [5.2, 8.41, 29.95], [2.05, 5.0, 29.81], [-0.98, 10.82, 30.26], [-1.47, 14.11, 7.74], [-3.02, 12.36, 7.31], [4.93, 9.41, 8.39], [1.05, 2.55, 8.28], [0.54, 6.64, 8.2], [3.54, 8.23, 9.08], [-2.5, 4.6, 8.38], [0.11, 10.48, 9.23], [1.39, 14.71, 9.28], [-2.81, 7.75, 10.2], [-1.4, 3.45, 10.11], [-0.0, 13.81, 10.99], [1.4, 9.53, 11.0], [2.75, 11.25, 11.85], [-1.4, 6.9, 11.87], [-0.01, 8.65, 12.72], [1.41, 12.98, 12.72], [-2.74, 6.05, 13.6], [4.08, 10.38, 13.58], [0.0, 12.11, 14.45], [-4.09, 7.78, 14.45], [2.75, 9.51, 15.31], [-1.4, 5.19, 15.31], [0.0, 15.57, 16.18], [1.4, 11.24, 16.18], [2.75, 12.97, 17.04], [4.09, 8.65, 17.04], [0.0, 10.38, 17.91], [1.4, 14.7, 17.91], [-2.75, 7.78, 18.77], [-1.4, 3.46, 18.77], [0.0, 13.84, 19.64], [1.4, 9.51, 19.64], [2.75, 11.24, 20.5], [-1.4, 6.92, 20.5], [0.0, 8.65, 21.37], [1.4, 12.97, 21.37], [-2.75, 6.05, 22.23], [4.09, 10.38, 22.23], [0.0, 12.11, 23.1], [-4.09, 7.78, 23.1], [2.75, 9.51, 23.96], [-1.4, 5.19, 23.96], [0.0, 15.57, 24.83], [1.4, 11.24, 24.83], [-2.71, 4.33, 25.76], [4.13, 8.68, 25.67], [0.01, 10.33, 26.52], [1.43, 14.73, 26.6], [-2.72, 7.81, 27.54], [-1.35, 3.52, 27.59], [-0.02, 13.76, 28.23], [1.5, 9.46, 28.18], [2.72, 11.18, 29.23], [-1.52, 6.91, 29.42], [-0.01, 8.72, 29.83], [0.82, 12.37, 29.99], [3.8, 10.0, 31.02], [-1.47, 5.46, 7.74], [2.48, 12.36, 7.31], [-0.57, 9.41, 8.39], [1.05, 11.2, 8.28], [0.54, 15.29, 8.2], [-1.96, 8.23, 9.08], [3.85, 9.13, 43.14], [0.01, 16.19, 41.91], [3.22, 7.17, 40.43], [-0.62, 14.23, 39.18], [0.22, 16.33, 36.39], [3.49, 7.44, 35.05], [4.26, 9.56, 33.47], [0.46, 16.51, 32.5], [1.49, 2.95, 43.14], [-2.34, 10.01, 41.91], [-4.63, 9.65, 40.43], [-2.98, 8.05, 39.18], [-2.17, 10.17, 36.39], [-4.41, 9.81, 35.12], [1.93, 3.29, 33.74], [-1.87, 10.38, 32.61], [-2.43, 4.18, 43.14], [-0.77, 2.59, 41.91], [2.43, 10.88, 40.43], [4.09, 9.29, 39.18], [-0.52, 2.78, 36.4], [2.73, 11.04, 35.12], [-1.92, 4.5, 33.67], [-0.22, 3.12, 32.23], [0.71, 6.65, 43.14], [2.37, 5.07, 41.91], [0.08, 4.7, 40.43], [1.73, 3.11, 39.18], [2.64, 5.33, 36.34], [0.33, 4.91, 35.18], [1.14, 6.96, 33.67], [2.74, 5.36, 32.39], [-3.22, 7.89, 43.14], [-1.56, 6.3, 41.91], [-3.85, 5.94, 40.43], [-2.19, 4.35, 39.18], [-1.38, 6.47, 36.4], [-3.61, 6.09, 35.14], [-2.75, 8.17, 33.65], [-1.13, 6.59, 32.41], [-0.08, 10.36, 43.14], [1.58, 8.77, 41.91], [-0.71, 8.41, 40.43], [0.95, 6.82, 39.18], [1.78, 8.95, 36.32], [-0.51, 8.56, 35.15], [0.42, 10.67, 33.74], [1.64, 8.98, 32.1], [-0.86, 14.07, 43.14], [0.8, 12.48, 41.91], [-1.49, 12.12, 40.43], [0.16, 10.53, 39.18], [1.04, 12.61, 36.37], [-1.24, 12.31, 35.18], [-0.43, 14.39, 33.64], [1.26, 12.82, 32.52]], "largest_force_eV_per_A": 0.02}, "notes_on_the_results": {"warnings": ["Si₃Ge's bare levels, and so the dipole, are those of its partly filled plane, and may be far from a real surface's. So may the line-up, where the crystals hardly bond."]}, "run_times": ["structure search with the learned potential PET-MAD and D3 (172 atoms): 467 s on 16 vCPUs (AMD EPYC).", "r²SCAN+rVV10 potentials and edges of a bulk crystal in our DFT code (4 atoms): 4 s on 16 vCPUs (AMD EPYC).", "HSE06 band edges of a bulk crystal in our DFT code (4 atoms): 7 s on 16 vCPUs (AMD EPYC).", "r²SCAN+rVV10 relaxation of a slab in our DFT code, 3 runs (56 to 172 atoms): 55 to 503 s each on 16 vCPUs (AMD EPYC).", "r²SCAN+rVV10 single point of a slab in our DFT code (172 atoms): 258 s on 60 vCPUs (Intel Xeon).", "r²SCAN+rVV10 single point of a slab in our DFT code, 2 runs (56 to 116 atoms): 97 to 102 s each on 16 vCPUs (AMD EPYC)."]}